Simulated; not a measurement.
{"series": "Adsorption of BCl3 on the H-ended close-packed faces of group IV", "what_changes": "the crystal", "about": "These values are gathered from the members' own records, and the series may have further members that aren't given here. A pair of members is compared in the methods that have both. The methods disagree on it if two put it in opposite orders, each by more than any stated margin, and it's otherwise too close to tell if one is within that margin. Signs are counted likewise. A percentage is null where the mean size is within the margin. Agreement between methods doesn't show that they're right.", "quantities": [{"quantity": "adsorption energy, in eV", "methods_and_checks": ["Plane-wave PAW DFT, with one adsorbate in a periodic slab's cell. A learned potential proposed the poses, r²SCAN+rVV10 relaxed the best, and the other functionals took its lowest structure, which they relaxed again on metals and left as it was elsewhere, so another form may be lower in them. Each value is for the lowest structure found in which the adsorbate stays whole, counted from the clean slab and the free adsorbate, and is negative for binding. A member that reacted in every start, or in effect in its lowest structure, is missing. Reactions weren't searched for and no barrier was calculated, so a member with no remark on a lower product may be only metastable too. Members can also differ in their cell, as each one's coverage shows, and unlike surfaces in their slab's thickness and in how fully they're ended."], "members": [{"member": "diamond(111), with one H on each top C atom", "note": "1.1 per nm²; no bond to the surface; its class is unchecked against measurements", "r²SCAN+rVV10": -0.33, "rev-vdW-DF2": -0.28, "RPBE-D3": -0.29, "HSE06-D3": -0.37, "ωB97M-V": -0.4}, {"member": "4H-SiC(000-1), with one H on each top C atom", "note": "1.0 per nm²; no bond to the surface; its class is unchecked against measurements", "r²SCAN+rVV10": -0.32, "rev-vdW-DF2": -0.31, "RPBE-D3": -0.36, "HSE06-D3": -0.44, "ωB97M-V": -0.4}, {"member": "4H-SiC(0001), with one H on each top Si atom", "note": "1.0 per nm²; no bond to the surface; its class is unchecked against measurements", "r²SCAN+rVV10": -0.27, "rev-vdW-DF2": -0.26, "RPBE-D3": -0.27, "HSE06-D3": -0.38, "ωB97M-V": -0.34}, {"member": "Si(111), with one H on each top Si atom", "note": "0.9 per nm²; no bond to the surface; its class is unchecked against measurements", "r²SCAN+rVV10": -0.24, "rev-vdW-DF2": -0.26, "RPBE-D3": -0.25, "HSE06-D3": -0.35, "ωB97M-V": -0.31}, {"member": "Ge(111), with one H on each top Ge atom", "note": "0.8 per nm²; no bond to the surface; its class is unchecked against measurements", "r²SCAN+rVV10": -0.25, "rev-vdW-DF2": -0.24, "RPBE-D3": -0.25, "HSE06-D3": -0.36, "ωB97M-V": -0.31}], "agreement": {"margin": 0.05, "all methods": {"on_each_member's_sign": {"agree": 5, "disagree": 0}, "on_each_pair's_order": {"agree": 1, "disagree": 0, "too_close_to_tell": 9}}, "rev-vdW-DF2 against r²SCAN+rVV10": {"on_each_member's_sign": {"agree": 5, "disagree": 0}, "on_each_pair's_order": {"agree": 1, "disagree": 0, "too_close_to_tell": 9}, "mean_difference": 0.012, "mean_absolute_difference_as_percent_of_the_mean_size": 7.1, "mean_absolute_difference_in_changes_between_members_as_percent_of_their_mean_size": 56.0}, "RPBE-D3 against r²SCAN+rVV10": {"on_each_member's_sign": {"agree": 5, "disagree": 0}, "on_each_pair's_order": {"agree": 2, "disagree": 0, "too_close_to_tell": 8}, "mean_difference": -0.002, "mean_absolute_difference_as_percent_of_the_mean_size": 6.4, "mean_absolute_difference_in_changes_between_members_as_percent_of_their_mean_size": 68.0}, "HSE06-D3 against r²SCAN+rVV10": {"on_each_member's_sign": {"agree": 5, "disagree": 0}, "on_each_pair's_order": {"agree": 2, "disagree": 0, "too_close_to_tell": 8}, "mean_difference": -0.098, "mean_absolute_difference_as_percent_of_the_mean_size": 34.8, "mean_absolute_difference_in_changes_between_members_as_percent_of_their_mean_size": 64.0}, "ωB97M-V against r²SCAN+rVV10": {"on_each_member's_sign": {"agree": 5, "disagree": 0}, "on_each_pair's_order": {"agree": 5, "disagree": 0, "too_close_to_tell": 5}, "mean_difference": -0.07, "mean_absolute_difference_as_percent_of_the_mean_size": 24.8, "mean_absolute_difference_in_changes_between_members_as_percent_of_their_mean_size": 16.0}}}]}